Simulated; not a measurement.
{"formula": "Ba2GdBiO6", "space_group": "C2/m", "property": "refractive index and optical absorption", "method": {"name": "r²SCAN by independent particles, moved to HSE06's gap, without excitons, local fields, phonons or spin–orbit coupling", "program": "dft", "known_error": "We have no test on magnets, and in our tests on 54 other crystals with direct gaps over 1.2 eV, it missed the refractive index measured below the gap by 3% on average."}, "notes": ["In a magnet one shift for all transitions is crude, and those within an ion's own shell, which colour many such crystals, are missing. If p, d or f levels of Bi form a band edge, spin–orbit coupling mixes them, which can brighten a weak or forbidden transition, though not one that parity forbids, and can shrink the spread between polarisations. r²SCAN misplaces the f levels of Gd, so the transitions from or to them are unreliable.", "The onsets share the error of HSE06's gap. In our tests on 150 semiconductors to which it gave 1 to 4 eV, HSE06 missed the measured gap by 0.3 eV on average, and was up to about 1 eV too narrow in ionic ones.", "The remaining notes are on the crystal's structure and ground state.", "The gap in r²SCAN is typically 20 to 30% too narrow, by our tests.", "r²SCAN can choose the wrong magnetic order, or give one to a crystal that really has none."], "caution": "The crystal's structure or ground state is in some doubt; see the notes after the results.", "structure": {"cell": {"a": 10.566, "b": 6.105, "c": 6.147, "beta": 125.36}, "sites": [["Ba", "4i", 0.249, 0, 0.7449], ["Gd", "2a", 0, 0, 0], ["Bi", "2d", 0, 0.5, 0.5], ["O", "4i", 0.2597, 0, 0.1996], ["O", "8j", 0.0322, 0.2578, 0.2926]], "relaxed_in": "r²SCAN", "starting_structure": "a guess, made by putting other elements into another crystal's structure, and relaxing or resizing it with learned potentials"}, "values": {"refractive_index_at_long_wavelengths": 2.05, "electronic_permittivity": 4.21, "refractive_index_at_589_nm": 2.11, "refractive_index_at_589_nm_by_polarisation": {"at 33° from b": 2.1, "at 46° from a": 2.11, "along c": 2.12}, "birefringence_at_long_wavelengths": 0.018, "birefringence_at_589_nm": 0.02, "abbe_number": 23, "onset_of_direct_absorption_at_1_per_μm_eV": 3.83, "onset_above_band_gap_eV": 0.23, "onset_of_direct_absorption_at_10_per_μm_eV": 4.23, "direct_absorption_at_589_nm_per_μm": 0, "efficiency_of_an_ideal_solar_cell_0.5_μm_thick_by_direct_absorption_percent": 0.3}, "ground_state": {"method": "r²SCAN", "program": "dft", "energy_above_hull_meV_per_atom": 0, "magnetic_order": "antiferromagnetic", "kind_of_order_is_decided_in_this_method": false}, "notes_on_the_results": {"notes": ["Every transition is moved up by 1.05 eV, which makes the least direct gap 3.66 eV, as in HSE06. The band gap in HSE06 is 3.59 eV, and without phonons nothing is absorbed between the two.", "The transition across r²SCAN's least direct gap is weak: its Kane energy 2|p|²/m is 0.10 eV, as a mean over polarisations. No transition at that point up to 3.0 eV higher has a mean Kane energy of 1 eV.", "Some polarisation reaches 1 per μm at 3.79 eV, and at 4.06 eV all of them do, a spread of 0.27 eV. The first polarisation lies at 32° from c and the last at 35° from b, 90° apart.", "Up to 11 eV, the mean ε₂, smoothed by 0.1 eV, has peaks of 4.1 at 4.7 eV and 6.9 at 7.7 eV.", "The remaining notes are on the crystal's structure and ground state.", "The magnetic order is undecided, since the lowest states are too close to rank with confidence.", "The gap depends on the order: in r²SCAN and on the same k-points, another state, with a net moment of 7.0 μB per formula unit, has a gap that is 0.24 eV narrower."]}, "run_times": {"this_property": ["HSE06 single point with band energies (20 atoms, 24 k-points, bands at 5 k-points, spin-polarised): 41 s on 16 vCPUs (Intel Xeon).", "r²SCAN single point with independent-particle optics (20 atoms, 108 k-points, 200 bands, k·p interpolation between the k-points, spin-polarised): 2.6 min on 16 vCPUs (Intel Xeon).", "r²SCAN single point with independent-particle optics (20 atoms, 108 k-points, 1 k-point for the optics, 78 empty bands, spin-polarised): 1.7 min on 16 vCPUs (Intel Xeon).", "Together these used 80 vCPU-minutes."]}}